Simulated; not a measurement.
{"material": "amorphous Si₇₃Sc₂₀Ta₇ oxide", "family": "silicate, aluminate and oxynitride glasses", "design": {"Al": 0, "Mg": 0, "Sr": 0, "La": 0, "Y": 0, "Sc": 20, "Ta": 7, "Ti": 0, "nitrogen": 0}, "nominal_atomic_percent": {"Si": 24.87, "Sc": 6.81, "Ta": 2.38, "O": 65.93}, "method": "One small cell of this glass, which a learned potential quenched from the melt. r²SCAN in the DFT code relaxed the atoms without spin, in a cell whose volume the potential had set, and HSE06 was run on the result. A gap lies between a cell's highest filled and lowest empty levels at Γ, so tail and defect states count. The formation energy is from the elements' crystals and O₂ and N₂ molecules, with no correction. The quench is many orders of magnitude faster than any real melt's, and the glass has no hydrogen or pores, so a deposited film may be denser or lighter. This composition may crystallise or unmix when it is really melted.", "check_against_measurements": "None of these values has been checked against measurements.", "atoms_in_the_cell": {"O": 54, "Sc": 6, "Si": 20, "Ta": 2}, "shows_crystalline_order": false, "formation_energy_ev_per_atom": -3.034, "r2scan_gap_ev": 3.95, "hse06_gap_ev": 5.063, "relaxation": {"converged": true, "steps": 11, "energy_change_ev": -0.161, "largest_force_left_ev_per_angstrom": 0.024}, "structure_from_the_learned_potential": {"cubic_cell_side_angstrom": 10.702, "positions_angstrom": {"O": [[8.321, 0.643, 5.296], [4.186, 10.678, 9.634], [7.245, 8.512, 6.909], [7.494, 3.269, 7.197], [5.963, 9.816, 1.197], [6.262, 0.137, 7.51], [0.085, 0.229, 10.492], [5.631, 6.687, 2.648], [1.129, 1.148, 7.133], [3.984, 0.975, 1.319], [1.769, 8.367, 9.464], [4.089, 7.769, 0.671], [9.897, 5.564, 0.317], [4.323, 10.047, 3.339], [6.759, 3.317, 0.999], [1.813, 10.119, 2.503], [9.388, 9.842, 3.225], [8.819, 2.458, 3.286], [9.259, 7.017, 6.243], [6.261, 1.183, 2.69], [7.178, 9.387, 9.477], [6.577, 7.324, 0.321], [2.337, 10.429, 5.097], [0.099, 1.076, 4.599], [1.368, 5.942, 5.085], [0.53, 2.167, 2.185], [10.505, 7.786, 1.752], [0.011, 3.433, 9.507], [6.894, 5.94, 7.286], [2.827, 4.455, 3.663], [6.287, 4.502, 9.25], [3.262, 6.329, 8.985], [1.167, 7.9, 6.57], [8.821, 5.059, 8.706], [4.732, 2.674, 10.165], [5.529, 3.207, 4.09], [8.171, 7.466, 2.835], [9.898, 8.607, 8.237], [2.449, 8.125, 4.094], [10.129, 9.438, 5.701], [4.285, 4.46, 6.49], [8.489, 9.141, 0.847], [3.637, 7.065, 6.115], [0.58, 5.946, 8.797], [0.307, 3.649, 4.386], [2.664, 2.218, 5.257], [6.91, 6.79, 4.936], [9.217, 0.858, 8.45], [1.653, 6.343, 0.429], [0.552, 5.445, 2.592], [2.268, 1.694, 10.206], [7.449, 4.859, 3.188], [4.948, 5.167, 0.63], [5.089, 8.34, 8.27]], "Sc": [[0.447, 1.619, 8.98], [9.399, 9.902, 9.551], [1.4, 0.758, 1.157], [4.597, 6.27, 7.545], [7.811, 1.305, 7.112], [3.673, 8.749, 9.703]], "Si": [[3.839, 1.34, 10.384], [9.189, 8.548, 2.245], [5.669, 3.904, 10.623], [0.294, 6.302, 1.272], [2.2, 7.294, 5.477], [10.307, 8.203, 6.758], [6.937, 8.892, 0.327], [1.594, 1.028, 5.635], [5.132, 0.143, 2.172], [1.253, 4.89, 3.902], [7.645, 7.077, 6.327], [10.433, 2.417, 3.522], [1.791, 6.75, 9.54], [5.208, 6.717, 1.071], [7.433, 4.576, 8.096], [10.206, 4.941, 9.516], [2.751, 9.664, 3.703], [7.052, 6.418, 3.38], [6.348, 9.329, 7.995], [9.536, 10.52, 4.716]], "Ta": [[3.915, 3.593, 4.947], [7.042, 2.977, 2.841]]}}, "structure_relaxed_by_dft": {"cubic_cell_side_angstrom": 10.702, "positions_angstrom": {"O": [[8.277, 0.665, 5.238], [4.231, 0.021, 9.628], [7.28, 8.495, 6.957], [7.521, 3.259, 7.241], [5.958, 9.838, 1.208], [6.282, 0.114, 7.515], [0.07, 0.234, 10.46], [5.612, 6.731, 2.677], [1.134, 1.146, 7.101], [3.974, 0.977, 1.321], [1.858, 8.308, 9.438], [4.071, 7.798, 0.693], [9.937, 5.538, 0.303], [4.3, 10.041, 3.328], [6.725, 3.321, 1.045], [1.812, 10.088, 2.439], [9.419, 9.794, 3.251], [8.837, 2.49, 3.248], [9.274, 7.023, 6.262], [6.235, 1.208, 2.705], [7.176, 9.405, 9.502], [6.576, 7.352, 0.359], [2.286, 10.377, 5.061], [0.079, 1.078, 4.583], [1.309, 5.966, 5.101], [0.56, 2.18, 2.2], [10.519, 7.779, 1.715], [10.651, 3.404, 9.459], [6.88, 5.911, 7.28], [2.808, 4.469, 3.71], [6.364, 4.487, 9.305], [3.322, 6.237, 8.986], [1.161, 7.964, 6.547], [8.851, 5.133, 8.675], [4.704, 2.722, 10.186], [5.549, 3.234, 4.117], [8.185, 7.439, 2.825], [9.926, 8.602, 8.279], [2.446, 8.088, 4.057], [10.057, 9.495, 5.766], [4.23, 4.428, 6.459], [8.496, 9.164, 0.87], [3.591, 7.059, 6.119], [0.651, 5.902, 8.8], [0.309, 3.65, 4.402], [2.675, 2.161, 5.209], [6.922, 6.807, 4.95], [9.216, 0.818, 8.385], [1.696, 6.321, 0.43], [0.544, 5.442, 2.593], [2.262, 1.673, 10.21], [7.406, 4.868, 3.185], [4.959, 5.206, 0.649], [5.1, 8.314, 8.284]], "Sc": [[0.44, 1.611, 8.946], [9.368, 9.924, 9.54], [1.374, 0.759, 1.138], [4.573, 6.269, 7.522], [7.799, 1.295, 7.087], [3.704, 8.794, 9.71]], "Si": [[3.838, 1.361, 10.39], [9.203, 8.533, 2.241], [5.659, 3.936, 10.641], [0.323, 6.288, 1.25], [2.165, 7.308, 5.465], [10.293, 8.235, 6.78], [6.948, 8.914, 0.35], [1.591, 0.997, 5.615], [5.112, 0.149, 2.177], [1.228, 4.911, 3.92], [7.66, 7.056, 6.358], [10.445, 2.423, 3.516], [1.867, 6.698, 9.539], [5.197, 6.762, 1.093], [7.466, 4.581, 8.113], [10.23, 4.938, 9.492], [2.724, 9.634, 3.657], [7.035, 6.438, 3.39], [6.348, 9.312, 8.01], [9.506, 10.531, 4.713]], "Ta": [[3.898, 3.558, 4.934], [7.034, 2.983, 2.865]]}}, "run_times": ["a learned potential's quench at 7 K/ps in LAMMPS, 4 melts to a run, 4 runs (399 to 402 atoms): 4,082 to 4,164 s each on 4 vCPUs (Intel Xeon).", "a learned potential's quench of 6 small cells in LAMMPS (82 atoms): 218 s on 4 vCPUs (AMD EPYC).", "r²SCAN relaxation, 6 runs (77 to 82 atoms): 35 to 86 s each on 16 vCPUs (AMD EPYC, Intel Xeon).", "r²SCAN single point, 6 runs (77 to 82 atoms): 6 to 12 s each on 16 vCPUs (AMD EPYC, Intel Xeon).", "HSE06 single point, 6 runs (77 to 82 atoms): 13 to 29 s each on 16 vCPUs (AMD EPYC, Intel Xeon)."]}